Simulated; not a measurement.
{"property": "cleavage with guests", "host": "MoSi2", "host_structure": "C11b", "plane": "(0 0 1)", "guest": "Pt on Mo sites", "coverage": "2.44 per nm², which is 1 in 4 of the plane's own cells", "series": ["The cleavage of C11b MoSi2 on (0 0 1), with guests on Mo sites, 1 in 4 cells", "The cleavage of C11b MoSi2 on (0 0 1), with Pt on Mo sites"], "definition": "The guests lie in an ordered sheet at the cut. The work of separation is the energy to part the crystal at a cut, per unit area, and so is the sum of the two new faces' energies. The rigid one moves the two sides apart with no atom relaxed, and the traction is its slope with the opening. The relaxed work's change for each guest is the guest's energy on the new face less that in the crystal, which is the segregation energy in Rice and Wang's theory of embrittlement. A negative one weakens the crystal. The number of guests is fixed, as in a fast fracture, and every cell is neutral. The relaxed work takes them from their lowest form in the crystal to their lowest on a face, and the rigid one parts the crystal as it has relaxed around them. The rigid values are those of one cut. The cut one layer further along, or one that leaves the guests on the other half, can be weaker. Other defects of the same atoms in the crystal, such as an interstitial guest beside a vacancy, weren't searched, and may be lower. The z axis is the plane's normal, so a slab's upper face is (0 0 1).", "method": "r²SCAN in VASP 6.6.1 (a patched build), on 36 sites that are 11.7 Å thick, in a cell of 6.40 × 6.40 Å, with about 12.5 Å of vacuum once they're apart. The learned potential PET-MAD ranked the plane's cuts, of which r²SCAN's lowest was taken, and searched the clean faces for a reconstruction in this cell. It then relaxed the guest from the faces' outermost Mo sites, and from each sort of Mo site in the crystal, in 22 relaxations. r²SCAN relaxed the lowest forms, and every value and structure here is DFT's. In the crystal the plane's lattice and the cell's lean were held, and its height relaxed on the coarser mesh, so the traction at no opening isn't quite zero. Moments were tried with the guest in the crystal and on a face. In the guest's relaxations, the host's own atoms were given moments only on a face whose clean form has some. Proposed forms in which a layer peels off were left out, since in a metastable crystal they begin another phase. So were clean faces on which the search's heat or hard shakes had put an atom on another element's site, or sunk one metal below another, which takes diffusion. The slab's middle, with 12 of its atoms, was held as in the crystal. The rest was relaxed on 16 k-points, and the energy is on 49 k-points, with Methfessel–Paxton smearing of 0.2 eV and, where its faces differ, a dipole correction. A relaxation had that only if the slab has a gap and its two vacuum levels differ by over 1 eV. The closed cell has the same points in the plane, and its cut was opened by lengthening its third vector, with fewer points along that as it opens, which can move the curve's tail by up to 3% of the work. All values are from plane waves to 600 eV and the PAW datasets Mo_sv_GW, Si and Pt_sv_GW. Stresses were corrected for the basis's Pulay stress. Moments, parallel on each face, were tried on any d elements among the atoms that lose bonds. A magnetic state is given if it's over 4 meV lower, so where moments are just setting in, a traction can be too high by a few per cent of the peak. PBEsol, RPBE and r²SCAN+rVV10 repeated the key energies, and the traction at r²SCAN's peak, as single points on its structures, strained to their own lattices, but for r²SCAN+rVV10, which is on r²SCAN's. The other functionals had the starting moments of r²SCAN's magnetic states, and tried no others. Bader's charges are from critic2. Neighbours are listed out to 3.14 Å, or to 1.22 times the nearest one's distance if that is more, and gaps are those on the k-mesh. There is no spin–orbit coupling, zero-point motion or temperature.", "known_errors": "Values of this sort haven't been checked against measurements. In a few tests, a finer k-mesh, a thicker slab or single points in a second code, our DFT code, moved a guest's change in the relaxed work by about 0.01 eV, or under 1% of its cell's work. A harder search of 9 random cases moved none by over 0.01 eV. Those forms are included, but a face, or a guest on a site, may have a lower one too. The changes in the rigid work and the traction depend far more on the guest's form, and on how it lies to the cut: with N in AlN, two equally low forms give the first as 0.0 and −1.0 eV. ", "doubts": ["Some of these results are doubtful; see the notes after them."], "change_in_the_relaxed_work_eV_per_guest": {"r2SCAN": -2.17, "PBEsol": -1.99, "RPBE": -1.93, "r2SCAN+rVV10": -2.17}, "agreement_on_that_change": "The methods agree on the sign. They span 0.24 eV, or 12% of their mean size.", "change_in_the_relaxed_work_percent": {"r2SCAN": -17.2, "PBEsol": -14.8, "RPBE": -17.0, "r2SCAN+rVV10": -15.5}, "change_in_the_rigid_work_eV_per_guest": {"r2SCAN": -1.93, "PBEsol": -1.86, "RPBE": -1.79, "r2SCAN+rVV10": -1.93}, "change_in_the_peak_traction_percent": {"r2SCAN": -9.7, "PBEsol": -10.2, "RPBE": -10.7, "r2SCAN+rVV10": -9.5}, "agreement_on_the_traction's_change": "The methods agree on the sign. They span 1.2 percentage points, or 12% of their mean size.", "relaxed_work_of_separation_J_per_m2": {"with_guests": {"r2SCAN": 4.08, "PBEsol": 4.49, "RPBE": 3.61, "r2SCAN+rVV10": 4.63}, "clean": {"r2SCAN": 4.93, "PBEsol": 5.27, "RPBE": 4.35, "r2SCAN+rVV10": 5.48}}, "peak_traction_GPa": {"with_guests": {"r2SCAN": 31.9, "PBEsol": 32.2, "RPBE": 28.7, "r2SCAN+rVV10": 32.9}, "clean": {"r2SCAN": 35.4, "PBEsol": 35.8, "RPBE": 32.2, "r2SCAN+rVV10": 36.3}}, "cut": {"bonds_broken_in_the_cell": "8 Mo–Si of 2.62 Å, 16 Si–Si of 2.63 Å", "outermost_atoms": "4 Si on both faces", "gap_between_its_atomic_planes_ang": 1.33}, "perfect_crystal_r2SCAN": {"space_group": "I4/mmm (139)", "conventional_cell_to_which_the_indices_refer": {"a_ang": 3.202, "c_ang": 7.817}, "atoms": [{"element": "Si", "neighbours_ang": "1 Si at 2.575, 4 Mo at 2.605, 1 Mo at 2.621, 4 Si at 2.628", "bader_charge_e": -0.05}, {"element": "Mo", "neighbours_ang": "8 Si at 2.605, 2 Si at 2.621", "bader_charge_e": 0.09}]}, "guest_in_the_crystal_r2SCAN": {"distance_from_the_cut's_middle_ang": 1.96, "neighbours_ang": "8 Si at 2.638, 2 Si at 2.702, 4 Mo at 3.202", "bader_charge_e": -1.24, "moment_muB": 0.18, "expansion_along_the_normal_ang": 0.01, "starts_on_the_coarser_mesh": [{"start": "one of the search's", "energy_eV": 0.01}, {"start": "a trial of moments", "ended": "as the one given"}], "structure": {"cell_ang": [[6.404, 0.0, 0.0], [0.0, 6.404, 0.0], [-1.601, -1.601, 11.731]], "atoms_ang": ["Si 0.001 0.001 0.641", "Mo 1.600 -1.602 1.945", "Si 0.003 -0.004 3.244", "Si 1.604 -1.598 4.570", "Mo 3.203 -3.203 5.872", "Si 1.601 -1.601 7.131", "Si 3.181 -3.181 8.475", "Si 3.181 -3.181 11.077", "Si 0.001 3.203 0.747", "Mo 1.600 1.602 1.949", "Si 0.003 3.205 3.263", "Si 1.605 1.598 4.577", "Mo 3.203 0.001 5.876", "Si 1.600 1.600 7.180", "Si 3.181 -0.021 8.475", "Mo 4.803 -1.601 9.776", "Si 3.180 -0.022 11.078", "Si 3.202 0.000 0.689", "Mo 4.804 -1.602 1.949", "Si 3.199 -0.003 3.251", "Si 4.800 -1.597 4.577", "Mo 6.403 -3.203 5.869", "Si 4.802 -1.602 7.180", "Si 6.426 -3.180 8.474", "Mo 8.005 -4.803 9.776", "Si 6.425 -3.181 11.077", "Si 3.203 3.203 0.641", "Mo 4.804 1.602 1.951", "Si 3.198 3.205 3.244", "Si 4.801 1.598 4.558", "Mo 6.403 0.001 5.872", "Si 4.802 1.600 7.074", "Si 6.425 -0.021 8.475", "Mo 8.005 -1.601 9.776", "Si 6.425 -0.021 11.077", "Pt 4.803 -4.803 9.776"]}}, "guest_on_a_face_r2SCAN": {"face": "upper", "height_over_the_host's_outermost_atom_ang": -1.58, "neighbours_ang": "1 Si at 2.367, 4 Si at 2.576, 4 Si at 2.606", "bader_charge_e": -1.64, "work_function_eV": {"upper_face": 5.05, "lower_face": 4.6}, "starts_on_the_coarser_mesh": [{"start": "one of the search's", "ended": "as the one given"}], "structure": {"cell_ang": [[6.404, 0.0, 0.0], [0.0, 6.404, 0.0], [0.0, 0.0, 22.9]], "atoms_ang": ["Si -0.001 0.002 6.365", "Mo 1.601 -1.600 7.568", "Si 0.001 0.000 8.852", "Si 1.602 -1.600 10.159", "Mo 3.203 -3.202 11.446", "Si 1.602 -1.600 12.734", "Si 3.133 -3.132 14.071", "Si 3.338 -3.337 16.683", "Si -0.001 3.201 6.365", "Mo 1.601 1.602 7.568", "Si 0.001 3.203 8.852", "Si 1.602 1.602 10.159", "Mo 3.203 0.001 11.446", "Si 1.602 1.602 12.734", "Si 3.134 -0.069 14.071", "Mo 4.804 -1.603 15.358", "Si 3.342 0.136 16.684", "Si 3.204 0.002 6.365", "Mo 4.803 -1.600 7.568", "Si 3.202 0.000 8.852", "Si 4.804 -1.600 10.159", "Mo 6.405 -3.202 11.446", "Si 4.804 -1.600 12.734", "Si 6.474 -3.133 14.071", "Mo 8.008 -4.803 15.358", "Si 6.269 -3.340 16.684", "Si 3.204 3.201 6.365", "Mo 4.803 1.602 7.573", "Si 3.202 3.203 8.852", "Si 4.804 1.602 10.159", "Mo 6.405 0.001 11.446", "Si 4.804 1.602 12.734", "Si 6.474 -0.068 14.072", "Mo 8.005 -1.600 15.396", "Si 6.266 0.139 16.685", "Pt 4.801 -4.800 15.101"]}}, "clean_slab_r2SCAN": {"work_function_eV": 4.6, "largest_move_from_the_crystal's_sites_ang": 0.11}, "rigid_opening_with_guests_r2SCAN": {"columns": ["opening_ang", "energy_J_per_m2", "traction_GPa", "largest_moment_muB"], "rows": ["0 | 0.0 | -0.1 | 0.18", "0.25 | 0.371 | 25.4 | 0.21", "0.45 | 0.953 | 31.4 | 0.2", "0.54 | 1.239 | 31.9 | 0.18", "0.65 | 1.588 | 31.2 | 0.12", "0.9 | 2.314 | 26.4 | –", "1.4 | 3.305 | 13.6 | –", "2.2 | 3.955 | 4.36 | –", "apart | 4.286 | – | –"]}, "rigid_opening_clean_r2SCAN": {"columns": ["opening_ang", "energy_J_per_m2", "traction_GPa"], "rows": ["0 | 0.0 | 0.0", "0.25 | 0.401 | 27.4", "0.45 | 1.034 | 34.5", "0.58 | 1.489 | 35.4", "0.65 | 1.736 | 35.1", "0.9 | 2.577 | 31.8", "1.4 | 3.857 | 18.7", "2.2 | 4.687 | 5.09", "apart | 5.039 | –"]}, "notes_on_the_results": {"doubts": ["From either of two starts, a single point for PBEsol's value kept under half the moments of the state that it repeats, so it may be another magnetic state's.", "From either of two starts, a single point for RPBE's value kept under half the moments of the state that it repeats, so it may be another magnetic state's.", "With the guest, the forces on the slab's held middle reach 1.3 eV/Å, so a thicker slab may give a lower change."]}, "run_times": ["r²SCAN relaxation of the crystal, in VASP (3 atoms): 440 s on 16 vCPUs (AMD EPYC).", "a search of cuts and their faces on the learned potential PET-MAD (9 atoms): 59 s on 16 vCPUs (Intel Xeon).", "r²SCAN relaxation of a slab, in VASP (9 atoms): 159 s on 16 vCPUs (Intel Xeon).", "r²SCAN trial of moments, in VASP (9 atoms): 284 s on 16 vCPUs (AMD EPYC).", "r²SCAN relaxation of a slab, from a shake, in VASP (9 atoms): 330 s on 16 vCPUs (AMD EPYC).", "a search of faces in a wider cell on the learned potential PET-MAD (36 atoms): 459 s on 16 vCPUs (AMD EPYC).", "r²SCAN relaxation of a slab, in VASP, 2 runs (36 atoms): 299 to 2,925 s each on 32 vCPUs (AMD EPYC).", "r²SCAN trial of moments, in VASP, 2 runs (36 atoms): 1,263 to 1,728 s each on 32 vCPUs (AMD EPYC, Intel Xeon).", "r²SCAN relaxation of a slab, from a shake, in VASP (36 atoms): 1,895 s on 32 vCPUs (AMD EPYC).", "a search of a guest's sites on the learned potential PET-MAD (36 atoms): 180 s on 16 vCPUs (Intel Xeon).", "r²SCAN single point of the closed cell, in VASP, 3 runs (36 atoms): 225 to 2,097 s each on 32 vCPUs (AMD EPYC, Intel Xeon).", "r²SCAN single point of a slab, in VASP, 5 runs (36 atoms): 482 to 5,398 s each on 32 vCPUs (AMD EPYC, Intel Xeon).", "r²SCAN single point of a partly opened cut, in VASP, 18 runs (36 atoms): 621 to 2,782 s each on 32 vCPUs (AMD EPYC, Intel Xeon).", "PBEsol relaxation of the crystal, in VASP (3 atoms): 74 s on 16 vCPUs (AMD EPYC).", "PBEsol single point of the closed cell, in VASP, 3 runs (36 atoms): 348 to 969 s each on 32 vCPUs (AMD EPYC).", "PBEsol single point of a slab, in VASP, 4 runs (36 atoms): 273 to 1,739 s each on 32 vCPUs (AMD EPYC, Intel Xeon).", "PBEsol single point of a partly opened cut, in VASP, 3 runs (36 atoms): 374 to 1,482 s each on 32 vCPUs (AMD EPYC).", "RPBE relaxation of the crystal, in VASP (3 atoms): 117 s on 16 vCPUs (AMD EPYC).", "RPBE single point of the closed cell, in VASP, 3 runs (36 atoms): 337 to 1,550 s each on 32 vCPUs (AMD EPYC).", "RPBE single point of a slab, in VASP, 4 runs (36 atoms): 384 to 1,342 s each on 32 vCPUs (AMD EPYC).", "RPBE single point of a partly opened cut, in VASP, 3 runs (36 atoms): 376 to 1,639 s each on 32 vCPUs (Intel Xeon).", "r²SCAN+rVV10 single point of the closed cell, in VASP, 2 runs (36 atoms): 371 to 1,296 s each on 32 vCPUs (AMD EPYC).", "r²SCAN+rVV10 single point of a slab, in VASP, 4 runs (36 atoms): 496 to 1,883 s each on 32 vCPUs (AMD EPYC).", "r²SCAN+rVV10 single point of a partly opened cut, in VASP, 2 runs (36 atoms): 942 to 2,060 s each on 32 vCPUs (AMD EPYC, Intel Xeon).", "r²SCAN relaxation of the crystal with its guest, in VASP, 2 runs (36 atoms): 810 to 1,182 s each on 32 vCPUs (AMD EPYC)."]}